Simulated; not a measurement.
{"property": "structure and energy of a dislocation's core", "host": "AlSb", "host_structure": "zinc-blende", "dislocation": "perfect 60° dislocation", "burgers_vector": "1/2⟨110⟩, 4.37 Å long", "line": "⟨110⟩", "glide_plane": "{111}", "form": "Al core: glide set, with a 5/7 ring and a single period; Sb core: another bonding, which relaxed from the start 'glide set, with a 5/7 ring and its core atoms paired along the line', split or spread over 8 Å (rings as seen along the line)", "series": "The perfect 60° dislocation by host and by form, and the dislocations of AlSb.", "cell": "A periodic cell of 288 atoms, 8.7 Å long along the line, has two straight dislocations of opposite sign. Each lies 21 Å from the nearest other, and the cell was strained to cancel its mean stress, except along the line. They were begun undissociated, and the cell is too small for widely split partials. The two cores are chemically unlike, and can carry opposite charges, which shifts each one's electrostatic potential.", "method": "Plane-wave PAW DFT, at 0 K, with no vibrations or spin–orbit coupling. Every run has a cutoff of 330 eV (the middle of its fade, and below the program's default for many elements), with the DFT code's larger frozen core for Sb, and Gaussian smearing of 0.01 eV. r²SCAN relaxed the structures, at its own lattice. The values in HSE06 and a dielectric-dependent r²SCAN hybrid (9.7% exact exchange, which is 1/ε∞ in r²SCAN) are single points on those. Each supercell's energy follows the DFT code's search for lower electronic states, magnetic ones included. Forces are under 0.005 eV/Å on a 1×1×2 k-mesh that is shifted by a quarter step. The final energies and bands are on Γ-centred meshes, of 1×1×6 in r²SCAN, and 1×1×4 in HSE06 and the dielectric-dependent r²SCAN hybrid.", "search": "Classical potentials, fitted to other crystals of this sort or to this one, relaxed 9527 starts from elasticity, some after heating. DFT relaxed 4 of their low or well-known forms. The learned potential PET-MAD then relaxed 320 random leaps from the lowest, and DFT relaxed 3 of its other forms. Only neutral, stoichiometric cells of this period were tried.", "definition": "Energies are for each Å of one dislocation, as the mean of the two. The excess is over the same atoms in the perfect crystal, and depends on this cell. The core's energy is that less the array's anisotropic elastic energy, such that a lone dipole of width d along x has 2 E_core + 2 K ln(d/b). So it depends on the choice of b as the core's radius. The excess volume is the cell's over the crystal's for the same atoms, at the crystal's length along the line. It includes the change that would cancel the relaxation's leftover stress, by linear elasticity. Forms are compared by the core's energy, with r²SCAN's elastic energies in every method.", "known_errors": "This kind of calculation missed its check against measurements. Only 4 of 11 HSE06 level depths were within a factor of 1.5 (median error 61%), and those of partials in CdTe, ZnSe and GaN, which charge each other in these cells, were 680–850% too deep. r²SCAN matched 9 of 11 imaged forms, no better than guessing, missing AlN's edge and GaN's mixed core. Two spacings in CdTe were 1% and 11% too wide. Energies and bond lengths are unchecked. For the lowest forms of 12 partials and Lomer dislocations, a cell with 1.8 times the atoms changed the core's energy by 0.005 eV/Å (2%) on average, and the array's HSE06 gap by 0.05 eV (5%). Split and metallic cores can change several times as much. In 19 random cases, twice as many leaps from another seed found a lower form twice, by up to 0.015 eV/Å (4%), and once missed the first search's, by 0.07 eV/Å (12%). In 58 tests of r²SCAN, PBEsol and RPBE on small cells, these settings gave forces within 0.5% of those at 600 eV with the default cores.", "doubts": ["Some of these results are doubtful; see the notes after them."], "excess_energy_eV_per_ang": {"r²SCAN": 0.835, "HSE06": 0.833, "dielectric-dependent r²SCAN hybrid": 0.86}, "agreement": "They span 0.027 eV/Å, or 3% of their mean size.", "in_r²SCAN": {"core_energy_eV_per_ang": 0.289, "elastic_energy_eV_per_ang": 0.546, "prefactor_K_eV_per_ang": 0.384, "excess_volume_ang3_per_ang": 0.8, "crystal": {"lattice_ang": {"a": 6.18}, "stiffness_GPa": {"C11": 86, "C12": 40, "C44": 41}}}, "forms": {"energy_over_r²SCAN's_lowest_form_eV_per_ang": {"glide set, with a 5/7 ring and a single period (rings as seen along the line)": {"r²SCAN": 0.0, "HSE06": 0.0, "dielectric-dependent r²SCAN hybrid": 0.0}, "Al core: glide set, with a 5/7 ring and a single period; Sb core: another bonding, which relaxed from the start 'glide set, with a 5/7 ring and its core atoms paired along the line', split or spread over 8 Å (rings as seen along the line)": {"r²SCAN": 0.01, "HSE06": 0.011, "dielectric-dependent r²SCAN hybrid": 0.012}, "first core: shuffle set, reconstructed, split or spread over 7 Å; second core: another bonding, which relaxed from the start 'shuffle set, reconstructed'": {"r²SCAN": 0.107, "HSE06": 0.121, "dielectric-dependent r²SCAN hybrid": 0.124}}, "agreement": "No method puts another form more than 0.005 eV/Å below r²SCAN's lowest.", "starts_that_gave_no_form_of_their_own": {"shuffle set, with a fivefold column": "The two dislocations glided towards each other."}}, "Kohn_Sham_levels": {"about": "In eV above the perfect crystal's valence edge, as the potential at the atoms farthest from the cores places it, and at the mesh's k-points. Each lowest_empty_level includes any fall that r²SCAN finds on a mesh with 3×3 points across the line, which catches valleys away from Γ. They include the shifts from the array's strain. Where has_gap is false, bands overlap or are partly filled. bands has up to four filled and four empty ones that reach into the gap (in a magnetic cell each is one spin's), each as its lowest and highest level, its filling, and at its end nearest mid-gap its shares within 2.3 bonds of the Al core and the Sb core (where an even spread gives 0.12).", "r²SCAN": {"crystal's_gap": 1.52, "highest_filled_level": 0.2, "lowest_empty_level": 0.97, "has_gap": true}, "HSE06": {"crystal's_gap": 1.79, "highest_filled_level": 0.21, "lowest_empty_level": 1.25, "has_gap": true, "bands": [[-0.09, 0.13, 1.0, 0.04, 0.59], [-0.02, 0.16, 1.0, 0.06, 0.34], [0.04, 0.21, 1.0, 0.02, 0.61], [1.25, 1.7, 0.0, 0.82, 0.0], [1.34, 1.7, 0.0, 0.13, 0.08], [1.42, 1.78, 0.0, 0.38, 0.03], [1.55, 1.81, 0.0, 0.16, 0.39]]}, "dielectric-dependent r²SCAN hybrid": {"crystal's_gap": 1.92, "highest_filled_level": 0.21, "lowest_empty_level": 1.36, "has_gap": true}}, "structure_in_r²SCAN": {"about": "z is along the line, and y normal to {111}. The atoms nearest to a core are given as element, x, y and z in Å from its middle, and Löwdin charge in e (less the cell's mean). Atoms count as bonded within 1.2 times the crystal's bond, and like ones that share no unlike neighbour within 1.22 times their covalent radii's sum and 1.4 bonds (1.5 if both lack a neighbour). A core is named after the element of most of its oddly bonded atoms.", "cell_ang": [[20.57, -21.49, -0.94], [24.72, 21.49, 0.71], [0.0, 0.0, 8.74]], "Al core": {"period_ang": 4.37, "in_8.74_ang_of_line": {"rings_of_3_4_5_or_7_atoms": {"5": 2, "7": 6}, "atoms_without_their_four_usual_neighbours": {"Al bonded to 1 Al and 2 Sb": 2, "Al bonded to 1 Al and 3 Sb": 2}}, "shortest_and_longest_bonds_ang": {"Al–Sb": [2.61, 2.85], "Al–Al": [2.54, 2.54]}, "least_and_greatest_bond_angle_deg": [91, 142], "least_and_greatest_Voronoi_volume_percent_over_the_crystal's": [-6.8, 13.3], "electron's_potential_energy_around_it_over_the_far_atoms'_eV": -0.05, "atoms": ["Al -0.16 0.77 7.05 0.13", "Al -0.16 0.77 2.68 0.13", "Al 2.25 0.56 3.44 -0.06", "Al 2.25 0.56 7.81 -0.06", "Sb -2.33 -0.64 2.35 -0.07", "Sb -2.34 -0.64 6.72 -0.07", "Sb -0.57 3.12 5.94 -0.09", "Sb -0.57 3.12 1.57 -0.09", "Sb 3.24 -0.61 5.58 -0.06", "Sb 3.24 -0.61 1.22 -0.06", "Al -1.67 -3.27 7.09 0.07", "Al -1.67 -3.27 2.72 0.07", "Al -3.67 0.28 0.12 0.08", "Al -3.67 0.28 4.49 0.08", "Sb -0.17 -4.00 4.97 -0.08", "Sb -0.17 -4.00 0.60 -0.08", "Al 2.55 -3.24 5.30 0.08", "Al 2.55 -3.24 0.93 0.08", "Sb 2.98 3.11 7.99 -0.07", "Sb 2.98 3.11 3.62 -0.07", "Al -1.82 3.97 8.15 0.07", "Al -1.83 3.97 3.78 0.07", "Al 1.86 4.08 1.46 0.05", "Al 1.86 4.08 5.83 0.05"]}, "Sb core": {"period_ang": 8.74, "in_8.74_ang_of_line": {"rings_of_3_4_5_or_7_atoms": {"5": 4, "7": 8}, "atoms_without_their_four_usual_neighbours": {"Sb bonded to 2 Al and 1 Sb": 1, "Sb bonded to 3 Al": 1, "Sb bonded to 3 Al and 1 Sb": 3}}, "shortest_and_longest_bonds_ang": {"Al–Sb": [2.6, 2.88], "Sb–Sb": [2.9, 2.92]}, "least_and_greatest_bond_angle_deg": [88, 132], "least_and_greatest_Voronoi_volume_percent_over_the_crystal's": [-6.7, 12.2], "electron's_potential_energy_around_it_over_the_far_atoms'_eV": 0.06, "atoms": ["Sb -0.78 -0.57 6.94 -0.16", "Al -0.90 0.64 0.56 0.03", "Sb 1.09 -0.45 4.02 -0.08", "Sb 1.43 -0.48 1.14 0.01", "Sb -2.26 -0.45 2.55 0.06", "Al -2.27 0.54 5.12 0.07", "Sb -1.28 3.13 5.53 -0.08", "Al 1.66 -2.98 4.69 0.04", "Sb -1.05 3.28 1.16 -0.08", "Al -1.76 -3.00 7.22 0.05", "Al 1.70 -3.06 0.52 0.06", "Al 3.52 0.56 4.24 0.07", "Al 3.59 0.60 0.04 0.06", "Al -1.93 -3.11 2.81 0.05", "Sb -0.74 -4.01 4.97 -0.06", "Sb -0.72 -4.04 0.65 -0.06", "Al 1.46 3.95 5.87 0.10", "Sb 2.94 3.19 8.15 -0.08", "Sb 2.96 3.21 3.78 -0.08", "Al 1.57 4.10 1.52 0.08", "Sb 2.84 -3.82 6.95 -0.05", "Sb 4.78 -0.28 6.53 -0.06", "Al -2.50 4.09 3.34 0.08", "Al -2.48 4.12 7.74 0.08", "Sb -4.85 -0.30 5.50 -0.07", "Sb -4.90 -0.47 1.29 -0.01", "Sb 2.97 -4.01 2.62 -0.06", "Sb 5.03 -0.28 2.19 -0.06"]}}, "notes_on_the_results": {"doubts": ["A core is split or spread over 8 Å, so its parts lie nearer to the other dislocation than its middle does, and its energy depends on this cell more than a compact one's."]}, "run_times": ["r²SCAN relaxations of a clean dipole's atoms and cell, in the DFT code, 6 runs (288 atoms): 642 to 1,661 s each on 16 vCPUs (AMD EPYC).", "r²SCAN band edges of a clean dipole, in the DFT code, 2 runs (288 atoms): 50 to 61 s each on 16 vCPUs (AMD EPYC).", "r²SCAN band edges of a clean dipole, in the DFT code (288 atoms): 27 s on one H200.", "r²SCAN single point of a clean dipole, with a search for lower electronic states, in the DFT code (288 atoms): 23 s on one H100.", "HSE06 single point of a clean dipole, with a search for lower electronic states, in the DFT code (288 atoms): 39 s on one H200.", "dielectric-dependent r²SCAN hybrid single point of a clean dipole, with a search for lower electronic states, in the DFT code (288 atoms): 47 s on one H200.", "a search for other forms of the cores, with the learned potential PET-MAD, 2 runs (288 atoms): 581 to 653 s each on 16 vCPUs (AMD EPYC).", "r²SCAN single point of the perfect supercell, with a search for lower electronic states, in the DFT code (288 atoms): 20 s on one H200.", "HSE06 single point of the perfect supercell, with a search for lower electronic states, in the DFT code (288 atoms): 28 s on one H200.", "dielectric-dependent r²SCAN hybrid single point of the perfect supercell, with a search for lower electronic states, in the DFT code (288 atoms): 38 s on one H200."]}